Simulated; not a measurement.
{"series": "Core-level shifts of the host's atoms around a guest on a site of O next to F on a site of O in wurtzite BeO", "what_changes": "the guest and the charge, and with them at times the shape or the kind of site", "about": "These values are gathered from the members' own records, and the series may have further members that aren't given here. A pair of members is compared in the methods that have both. The methods disagree on it if two put it in opposite orders, each by more than any stated margin, and it's otherwise too close to tell if one is within that margin. Signs are counted likewise. A percentage is null where the mean size is within the margin. Agreement between methods doesn't show that they're right.", "quantities": [{"quantity": "the Be 1s shift of the defect's own Be, or else of the one whose bonds it changes most, or if our count of bonds finds none, of the one within 5.5 Å that has the largest initial-state shift, against its own site in the perfect crystal (or, if it's on none, the mean of the sites), in eV", "methods_and_checks": ["Each is a ΔSCF shift in VASP, with a whole core hole, on r²SCAN's structure in a cell of 224 sites, and is positive for a higher binding energy. A small v is a vacancy. This method missed its lab check: r²SCAN's shifts of hosts' atoms were a mean 56% off those measured for the same bonds at surfaces, at interfaces and in films, mostly too large at charged defects and too small at neutral ones, and its shifts of guests were 89% off. That of Si–H in silicon had the wrong sign, and no metal's line was checked. For Be 1s, r²SCAN's initial-state shifts are rough, and so are its screening parts. The whole shifts aren't affected."], "members": [{"member": "F_O–F_O(-2)", "note": "The Be is on or near a site of its own, 1.2 Å from the nearest part of the defect, and has 2 O at 1.74 to 1.83 Å, 2 Be at 2.05 to 2.20 Å and 1 F at 2.12 Å.", "r²SCAN": -2.86, "HSE06": -2.73, "PBEsol": -2.62}, {"member": "F_O–F_O(0)", "note": "The Be is on or near a site of its own, 1.4 Å from the nearest part of the defect, and has 1 F at 1.53 Å, 2 O at 1.63 to 1.68 Å and 1 Be at 2.16 Å. Another Be's initial-state shift in r²SCAN is the other way, +0.90 eV against this one's -0.19.", "r²SCAN": -0.96, "HSE06": -0.88, "PBEsol": -0.78}], "agreement": {"margin": 0.1, "all methods": {"on_each_member's_sign": {"agree": 2, "disagree": 0}, "on_each_pair's_order": {"agree": 1, "disagree": 0}}, "HSE06 against r²SCAN": {"on_each_member's_sign": {"agree": 2, "disagree": 0}, "on_each_pair's_order": {"agree": 1, "disagree": 0}, "mean_difference": 0.105, "mean_absolute_difference_as_percent_of_the_mean_size": 5.5, "mean_absolute_difference_in_changes_between_members_as_percent_of_their_mean_size": 2.6}, "PBEsol against r²SCAN": {"on_each_member's_sign": {"agree": 2, "disagree": 0}, "on_each_pair's_order": {"agree": 1, "disagree": 0}, "mean_difference": 0.21, "mean_absolute_difference_as_percent_of_the_mean_size": 11.0, "mean_absolute_difference_in_changes_between_members_as_percent_of_their_mean_size": 3.2}}}]}